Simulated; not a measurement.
{"series": "Zn at the grain boundaries of Rh (fcc)", "what_changes": "the boundary", "about": "These values are gathered from the members' own records, and the series may have further members that aren't given here. A pair of members is compared in the methods that have both. The methods disagree on it if two put it in opposite orders, each by more than any stated margin, and it's otherwise too close to tell if one is within that margin. Signs are counted likewise. A percentage is null where the mean size is within the margin. Agreement between methods doesn't show that they're right.", "quantities": [{"quantity": "segregation energy, in eV: the guest's lowest form at the boundary less its lowest in the bulk, so negative where it's bound", "methods_and_checks": ["r²SCAN relaxations, from a learned potential's search, with the other methods as single points on those structures, scaled to their own lattices. They're at 0 K, with one guest in a small periodic cell. In our tests on 14 cases in metals, twice the area moved the lowest segregation energy by 0.04 eV on average (6% of the mean size, and at most 0.20 eV), and the change in the work of separation by 0.05 eV on average (5% of the mean size, and at most 0.39 eV). Harder searches on other potentials found a form over 0.05 eV lower, in the bulk or at the boundary, in none of 40 random cases, and on the faces in 1 of 40. This sort missed its lab check, of segregation energies in metals. Differences between guests' enthalpies in one metal were off by 0.43 eV, or 139% of their measured size. The median of three of our higher-energy boundaries stood for a polycrystal. Ours is the lowest site's energy at 0 K, while a measurement is made hot, and averages over many sites."], "members": [{"member": "Σ3 (111)[1-10] symmetric tilt boundary", "r²SCAN": -0.1, "PBEsol": -0.11, "RPBE": -0.09}, {"member": "Σ11 (113)[1-10] symmetric tilt boundary", "r²SCAN": -0.13, "PBEsol": -0.16, "RPBE": -0.13}, {"member": "Σ3 (112)[1-10] symmetric tilt boundary", "r²SCAN": -0.11, "PBEsol": -0.14, "RPBE": -0.1}, {"member": "Σ9 (221)[1-10] symmetric tilt boundary", "r²SCAN": -0.1, "PBEsol": -0.12, "RPBE": -0.11}, {"member": "Σ5 (001) twist boundary", "r²SCAN": -0.21, "PBEsol": -0.26, "RPBE": -0.21}, {"member": "Σ9 (114)[1-10] symmetric tilt boundary", "r²SCAN": -0.28, "PBEsol": -0.28, "RPBE": -0.29}, {"member": "Σ7 (321)[-111] symmetric tilt boundary", "r²SCAN": -0.14, "PBEsol": -0.22, "RPBE": -0.14}, {"member": "Σ5 (210)[001] symmetric tilt boundary", "r²SCAN": -0.25, "PBEsol": -0.32, "RPBE": -0.24}, {"member": "Σ5 (310)[001] symmetric tilt boundary", "r²SCAN": -0.15, "PBEsol": -0.2, "RPBE": -0.14}], "agreement": {"margin": 0.05, "all methods": {"on_each_member's_sign": {"agree": 9, "disagree": 0}, "on_each_pair's_order": {"agree": 17, "disagree": 0, "too_close_to_tell": 19}}, "PBEsol against r²SCAN": {"on_each_member's_sign": {"agree": 9, "disagree": 0}, "on_each_pair's_order": {"agree": 17, "disagree": 0, "too_close_to_tell": 19}, "mean_difference": -0.0378, "mean_absolute_difference_as_percent_of_the_mean_size": 23.1, "mean_absolute_difference_in_changes_between_members_as_percent_of_their_mean_size": 41.7}, "RPBE against r²SCAN": {"on_each_member's_sign": {"agree": 9, "disagree": 0}, "on_each_pair's_order": {"agree": 19, "disagree": 0, "too_close_to_tell": 17}, "mean_difference": 0.00222, "mean_absolute_difference_as_percent_of_the_mean_size": 4.1, "mean_absolute_difference_in_changes_between_members_as_percent_of_their_mean_size": 12.2}}}, {"quantity": "change in the ideal work of separation, in eV for each guest, when the boundary is parted into two free faces, with the guest in its lowest form on or just under either face", "methods_and_checks": ["r²SCAN relaxations, from a learned potential's search, with the other methods as single points on those structures, scaled to their own lattices. They're at 0 K, with one guest in a small periodic cell. In our tests on 14 cases in metals, twice the area moved the lowest segregation energy by 0.04 eV on average (6% of the mean size, and at most 0.20 eV), and the change in the work of separation by 0.05 eV on average (5% of the mean size, and at most 0.39 eV). Harder searches on other potentials found a form over 0.05 eV lower, in the bulk or at the boundary, in none of 40 random cases, and on the faces in 1 of 40. This sort passed its lab check, of the sign of a guest's effect on cohesion in metals. Most of those measurements are loose, and the size of the change is unchecked."], "members": [{"member": "Σ3 (111)[1-10] symmetric tilt boundary", "note": "In r²SCAN, on the faces, the cell without the guest is magnetic, which may be an artefact.", "r²SCAN": -0.44, "PBEsol": -0.49, "RPBE": -0.43}, {"member": "Σ11 (113)[1-10] symmetric tilt boundary", "r²SCAN": -0.54, "PBEsol": -0.67, "RPBE": -0.56}, {"member": "Σ3 (112)[1-10] symmetric tilt boundary", "r²SCAN": -0.63, "PBEsol": -0.75, "RPBE": -0.63}, {"member": "Σ9 (221)[1-10] symmetric tilt boundary", "note": "In r²SCAN, on the faces, the cell without the guest is magnetic, which may be an artefact.", "r²SCAN": -0.69, "PBEsol": -0.82, "RPBE": -0.67}, {"member": "Σ5 (001) twist boundary", "r²SCAN": -0.38, "PBEsol": -0.43, "RPBE": -0.37}, {"member": "Σ9 (114)[1-10] symmetric tilt boundary", "note": "In r²SCAN, on the faces, the cell without the guest is magnetic, which may be an artefact. So its faces are metastable, and the value of a guest that disturbs them is unsure by up to about 0.5 eV.", "r²SCAN": -0.54, "PBEsol": -0.68, "RPBE": -0.51}, {"member": "Σ7 (321)[-111] symmetric tilt boundary", "note": "In r²SCAN, on the faces, the cell without the guest is magnetic, which may be an artefact.", "r²SCAN": -0.77, "PBEsol": -0.91, "RPBE": -0.78}, {"member": "Σ5 (210)[001] symmetric tilt boundary", "note": "In r²SCAN, on the faces, the cell without the guest is magnetic, which may be an artefact.", "r²SCAN": -0.67, "PBEsol": -0.78, "RPBE": -0.65}, {"member": "Σ5 (310)[001] symmetric tilt boundary", "r²SCAN": -0.77, "PBEsol": -0.88, "RPBE": -0.75}], "agreement": {"margin": 0.05, "all methods": {"on_each_member's_sign": {"agree": 9, "disagree": 0}, "on_each_pair's_order": {"agree": 31, "disagree": 0, "too_close_to_tell": 5}}, "PBEsol against r²SCAN": {"on_each_member's_sign": {"agree": 9, "disagree": 0}, "on_each_pair's_order": {"agree": 32, "disagree": 0, "too_close_to_tell": 4}, "mean_difference": -0.109, "mean_absolute_difference_as_percent_of_the_mean_size": 18.0, "mean_absolute_difference_in_changes_between_members_as_percent_of_their_mean_size": 23.2}, "RPBE against r²SCAN": {"on_each_member's_sign": {"agree": 9, "disagree": 0}, "on_each_pair's_order": {"agree": 31, "disagree": 0, "too_close_to_tell": 5}, "mean_difference": 0.00889, "mean_absolute_difference_as_percent_of_the_mean_size": 2.6, "mean_absolute_difference_in_changes_between_members_as_percent_of_their_mean_size": 11.4}}}]}